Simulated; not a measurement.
{"formula": "Ca7TaSi2N9", "space_group": "P2_1/m", "property": "effective masses", "method": {"name": "r²SCAN without spin–orbit coupling or phonons, as the bare bands' conductivity masses, averaged over each edge's carriers at 300 K", "program": "The DFT code and BoltzTraP2 26.3.1", "known_error": "In our tests against HSE06 with spin–orbit coupling, r²SCAN's mean masses were 8% off for the electrons of 12 semiconductors and 13% off for the holes of nine, which were mostly too light."}, "notes": ["A carrier's mass is the harmonic mean over directions.", "The distance to the next band is the least at one k-point, among the states within 0.1 eV of the edge.", "Coordinates of k are in the reciprocal axes of the conventional cell.", "The remaining notes are on the crystal's structure and ground state.", "The gap in r²SCAN is typically 20 to 30% too narrow, by our tests."], "structure": {"cell": {"a": 6.024, "b": 9.882, "c": 8.957, "beta": 91.92}, "sites": [["Ca", "2e", 0.091, 0.25, 0.1994], ["Ca", "4f", 0.0683, 0.5775, 0.1694], ["Ca", "4f", 0.2481, 0.0784, 0.505], ["Ca", "4f", 0.4318, 0.5569, 0.8339], ["Ta", "2e", 0.7202, 0.25, 0.4395], ["Si", "2e", 0.3235, 0.25, 0.9378], ["Si", "2e", 0.5415, 0.25, 0.7225], ["N", "2e", 0.2474, 0.25, 0.7407], ["N", "2e", 0.443, 0.25, 0.3331], ["N", "2e", 0.6198, 0.25, 0.9157], ["N", "4f", 0.1158, 0.5987, 0.6572], ["N", "4f", 0.2325, 0.1005, 0.0178], ["N", "4f", 0.3645, 0.6109, 0.371]], "relaxed_in": "r²SCAN", "starting_structure": "a guess, made by putting other elements into another crystal's structure, and relaxing or resizing it with learned potentials"}, "values": {"electron_mass_mₑ": 0.69, "electron_masses_by_direction_mₑ": {"along b": 0.36, "at 5° from [10−1]": 0.85, "at 17° from [101]": 2.6}, "electron_density_of_states_mass_mₑ": 0.9, "effective_density_of_conduction_states_at_300_K_per_cm3": 2.1e+19, "conduction_bottom_at": "Γ", "distance_to_the_next_conduction_band_eV": 0.35, "hole_mass_mₑ": 1.3, "hole_masses_by_direction_mₑ": {"along b": 0.69, "along [10−1]": 1.3, "at 23° from [101]": 34}, "hole_density_of_states_mass_mₑ": 3.1, "effective_density_of_valence_states_at_300_K_per_cm3": 1.4e+20, "valence_top_at": "near k = (0.15, 0, 0.15)", "distance_to_the_next_valence_band_eV": 0.01}, "ground_state": {"method": "r²SCAN", "program": "dft", "energy_above_hull_meV_per_atom": 0, "magnetic_order": "none"}, "notes_on_the_results": {"notes": ["The valence band comes within 0.02 eV of its top at Γ too."]}, "run_times": {"this_property": ["r²SCAN single point with band energies, 7 runs (38 atoms, 24 k-points): from 11 s (bands at 1 k-point) to 75 s (bands at 320 k-points) on 16 vCPUs (AMD EPYC), summing to 5.4 min.", "BoltzTraP2, band interpolation and Boltzmann transport (38 atoms, 6 bands, 685 irreducible k-points): 16 s on 4 vCPUs (Intel Xeon).", "Together these used 87 vCPU-minutes."]}}